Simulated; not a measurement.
{"series": "Single impacts of H at 25 eV on bare TiN(100), along the normal", "what_changes": "the aim", "about": "These values are gathered from the members' own records, and the series may have further members that aren't given here. A pair of members is compared in the methods that have both. The methods disagree on it if two put it in opposite orders, each by more than any stated margin, and it's otherwise too close to tell if one is within that margin. Signs are counted likewise. A percentage is null where the mean size is within the margin. Agreement between methods doesn't show that they're right.", "quantities": [{"quantity": "the projectile's greatest depth beneath the host's highest atom, in Å", "methods_and_checks": ["Each value is from one trajectory of a neutral atom into a slab at rest, by Born–Oppenheimer dynamics in VASP in the functional that is named. It hasn't been checked against measurements."], "members": [{"member": "a point 0.1 Å from the highest Ti atom", "note": "Its own record lists a doubt.", "r²SCAN": -0.53}, {"member": "point 1 of an evenly scattered sequence", "note": "Its own record lists a doubt.", "r²SCAN": 7.55}]}, {"quantity": "the greatest kinetic energy of any of the slab's atoms, in eV", "methods_and_checks": ["Each value is from one trajectory of a neutral atom into a slab at rest, by Born–Oppenheimer dynamics in VASP in the functional that is named. It hasn't been checked against measurements."], "members": [{"member": "a point 0.1 Å from the highest Ti atom", "note": "Its own record lists a doubt.", "r²SCAN": 1.6}, {"member": "point 1 of an evenly scattered sequence", "note": "Its own record lists a doubt.", "r²SCAN": 4.59}]}, {"quantity": "the potential energy at the step with the greatest force on the projectile, in eV", "methods_and_checks": ["Single points in VASP on structures from one r²SCAN trajectory for each member, counted from the slab at rest and the projectile far away. All the methods share those structures, and what an impact leaves is partly chance, so their agreement doesn't make a jump between members a trend. No such energy has been checked against a measurement."], "members": [{"member": "a point 0.1 Å from the highest Ti atom", "note": "Its own record lists a doubt.", "r²SCAN": 24.36, "r²SCAN+rVV10": 24.34, "PBEsol": 24.25, "RPBE": 24.57}, {"member": "point 1 of an evenly scattered sequence", "note": "Its own record lists a doubt.", "r²SCAN": 19.43, "r²SCAN+rVV10": 19.42, "PBEsol": 19.41, "RPBE": 19.74}], "agreement": {"margin": 0.2, "all methods": {"on_each_member's_sign": {"agree": 2, "disagree": 0}, "on_each_pair's_order": {"agree": 1, "disagree": 0}}, "r²SCAN+rVV10 against r²SCAN": {"on_each_member's_sign": {"agree": 2, "disagree": 0}, "on_each_pair's_order": {"agree": 1, "disagree": 0}, "mean_difference": -0.015, "mean_absolute_difference_as_percent_of_the_mean_size": 0.1, "mean_absolute_difference_in_changes_between_members_as_percent_of_their_mean_size": 0.2}, "PBEsol against r²SCAN": {"on_each_member's_sign": {"agree": 2, "disagree": 0}, "on_each_pair's_order": {"agree": 1, "disagree": 0}, "mean_difference": -0.065, "mean_absolute_difference_as_percent_of_the_mean_size": 0.3, "mean_absolute_difference_in_changes_between_members_as_percent_of_their_mean_size": 1.8}, "RPBE against r²SCAN": {"on_each_member's_sign": {"agree": 2, "disagree": 0}, "on_each_pair's_order": {"agree": 1, "disagree": 0}, "mean_difference": 0.26, "mean_absolute_difference_as_percent_of_the_mean_size": 1.2, "mean_absolute_difference_in_changes_between_members_as_percent_of_their_mean_size": 2.0}}}]}